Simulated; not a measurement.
{"formula": "FrRu2O8", "space_group": "R-3m", "property": "orbital make-up of the electronic states", "method": {"name": "r²SCAN, with Löwdin's projections of the states", "program": "our DFT code", "known_error": "In our tests on 61 crystals, our DFT code and VASP agreed within 0.05 eV on a centre and 1 point on a share nine times in ten, but another choice of orbitals often changes a share by 10 to 60% of itself, and typically moves a centre by 0.1 eV, or by 0.3 for an early metal's d and 0.7 for a metal's p."}, "notes": ["Our DFT code projects the states on free atoms' orbitals, made orthogonal by Löwdin's method, and our own script averages over energy, so counts and shares are approximate.", "A shell's centre is the mean energy of the middle 80% of its filled states, over all its element's atoms, and its marks are the means around their 10% and 90% points. Its count includes its share of the bonds, so a formally empty shell has one too.", "What a shell has below the lowest energy that is counted, as in the 2s bands of N, O and F, is left out, so its count can be short.", "Energies are from the Fermi level, and states are counted down to −12 eV. A shell may have gaps between its marks, so its centre is a mean and needn't be a level. Weight in a distant band can pull a mark far out, and the centre too.", "Densities of states are of both spins, and are converged to about 5%, except beside narrow peaks and in dips. Those at the Fermi level are averaged over about 0.1 eV, so beside a steep edge they take in its tail.", "The empty d shell of Fr isn't projected on, though those of Ca, Sr and Ba are. So the other atoms' figures take in part of that weight, and can read up to about a fifth higher than they would beside one of those three.", "The rest of the states lies in shells that aren't named, such as most elements' outer s, or in no orbital, as between the atoms. Most metals' empty p shells aren't projected on, so their neighbours' counts and shares take in part of that weight.", "The values leave out spin–orbit coupling.", "The remaining notes are on the crystal's structure and ground state.", "Nearly all the compounds of Fr from which the hull is built are copies of like elements' compounds, so a missing competing phase is likelier than usual.", "Without a U, r²SCAN can turn an insulating oxide or halide with moments into a metal.", "r²SCAN can give a metal moments that are too large, or that the real one lacks, and can choose the wrong order."], "values": {"filled_shells": {"Ru 4d": {"electrons_per_atom": 5.1, "centre_eV": -7.41, "lower_mark_eV": -7.8, "upper_mark_eV": -6.2}, "O 2p": {"electrons_per_atom": 4.6, "centre_eV": -4.41, "lower_mark_eV": -7.5, "upper_mark_eV": -3.0}}, "states_at_the_fermi_level_per_eV_per_atom": 0.67, "mean_states_per_eV_per_atom_in_ranges_from_the_fermi_level": {"−1.5 to 0 eV": 0.056, "−0.3 to 0 eV": 0.28, "0 to 0.3 eV": 0.96, "0 to 1.5 eV": 0.43}, "shares_at_the_fermi_level_percent": {"O 2p": 60, "Ru 4d": 36, "the rest": 4}, "states_at_the_fermi_level_per_eV_per_atom_of_its_element": {"Ru 4d": 1.32, "O 2p": 0.55}}, "structure": {"cell": {"a": 5.885, "c": 21.353}, "sites": [["Fr", "3a", 0, 0, 0], ["Ru", "6c", 0, 0, 0.2295], ["O", "6c", 0, 0, 0.1495], ["O", "18h", 0.1564, 0.8436, 0.2574]], "relaxed_in": "r²SCAN", "starting_structure": "a guess, made by putting other elements into another crystal's structure, with its cell estimated from like compounds, by learned potentials and a fit to DFT's volumes"}, "ground_state": {"method": "r²SCAN", "program": "our DFT code", "energy_above_hull_meV_per_atom": 25, "magnetic_order": "ferromagnetic"}, "notes_on_the_results": {"notes": ["Within 1.5 eV of the Fermi level the density of states, per eV and atom and averaged over about 0.1 eV, is highest (1.12) at +0.20 eV. It stays above half of that from −0.08 to +0.68 eV. Unaveraged, it is under 0.002, as in a gap or a very light band, from about −2.77 to −0.17 eV.", "The remaining notes are on the crystal's structure and ground state.", "The crystal's relaxation began in space group C2/m with 11 atoms in the primitive cell, and ended within 0.03 Å of the higher symmetry of space group R-3m.", "The ground state's Fermi level lies about 0.2 eV above a gap of about 2.6 eV, with 1 electron between them for every 11 atoms."]}, "run_times": {"this_property": ["Our DFT code, r²SCAN single point with density of states (11 atoms, 245 k-points, 1,521-point k-mesh for the density of states, spin-polarised): 1.9 min on 16 vCPUs (Intel Xeon)."]}}